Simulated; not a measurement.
{"property": "nucleation of a metal on a surface: a small cluster, flat against heaped", "metal": "Cu", "atoms": 3, "substrate": "bare RuAl(110)", "series": ["Cu clusters on bare RuAl(110), by the number of atoms", "Clusters of 3 atoms on bare RuAl(110), by the metal", "Clusters of 3 Cu atoms, by the substrate"], "slab": "The slab was cut from the bulk crystal, with 4 atomic layers. The lowest 2 are held at the bulk's places. Its cell has 64 atoms. In r²SCAN+rVV10 this slab is slightly lower with weak magnetic moments, which may be an artefact of the functional.", "method": "Plane-wave PAW DFT, with a dipole correction, a 3×3 k-mesh and 0.15 eV of Gaussian smearing, from which the energies are extrapolated to none. PBEsol (cutoff 420 eV) chose the structures. r²SCAN+rVV10 (450 eV) and RPBE (420 eV) relaxed those again wherever they give a value, with no wider search. All are on r²SCAN+rVV10's lattice. In the DFT code each final energy had a search for lower electronic states with collinear spins, which doesn't try every magnetic order. There is no spin–orbit, zero-point or thermal term, and no vibrations were calculated. The free atom is in each method's lowest state, which needn't be the real atom's.", "search": "The learned potentials PET-MAD-S v1.6.0 and PET-OMat-S v1.0.0 (with D3) and a third one relaxed 370 random, grown and altered starts, and any that split or came within 4.3 Å of its periodic image was dropped. PBEsol at 420 eV on a 2×2 k-mesh shifted off Γ began to relax 12 of their low structures, and went on with 6, of which 3 had the full settings. A potential also chose some of the relaxations' steps, but every structure here ends on DFT's own forces (at most 0.06 eV/Å, or 0.08 in the other relaxed methods).", "definitions": "A cluster is heaped if an atom sits on top of others, or stands over 1.2 Å above one and clearly further from the slab, so an upright one counts. Any other is called flat, and can be tilted, puckered or even three-dimensional. Either may be a saddle. One under which a bond of the slab has parted counts apart, as reacted. Reactions, alloying and defects weren't searched for. But for their difference, the energies are of the lower of flat and heaped, and a positive binding is a gain.", "known_errors": "This method missed our own marks against measurements. In r²SCAN+rVV10, dimers' binding on metals had a median error of 47% (0.09 eV; always guessing the measured median gives 34%), too strong in 6 of 14, with the right sign in 10 of 11 changes over 0.1 eV. Lone atoms' binding, nearly all on metals, had a median error of 26% (0.53 eV; always guessing the measured median gives 15%), too strong in 21 of 26, with the right sign in 48 of 62 changes over 0.1 eV. Whether the flat cluster of six is the lower gave the observed wetting in 50 of 59 pairs, and wrongly said 'wets' in 9 and 'does not wet' in 0, while guessing that metals alone are wetted gets 50. No nitride, silica or passivated face was among these. A search of twice the effort from another seed, on 25 random pairs of this sort, ended over 0.1 eV lower for 8 of 129 structures and as much higher for 1 (by at most 1.2 eV, or 11% of that one's binding against free atoms). It found 6 forms that the first hadn't, and missed 3. With a denser mesh (and a metal one layer thicker) or a wider sheet, the binding per atom of 12 clusters of four against free atoms moved by at most 0.09 eV (2%). Heaped less flat moved by at most 0.11 eV (10% of its mean size), but for one case whose new search missed the lowest heap, by 2.0 eV.", "doubts": ["Some of these results are doubtful; see the notes after them."], "energies_eV": {"heaped less flat, for the whole cluster (positive if flat is lower)": {"PBEsol": 1.36, "r²SCAN+rVV10": 1.38, "RPBE": 0.97}, "binding per atom, against lone adatoms": {"PBEsol": 0.2, "r²SCAN+rVV10": 0.23, "RPBE": 0.14}, "binding of the last atom, against a lone adatom": {"PBEsol": 0.33, "r²SCAN+rVV10": 0.4, "RPBE": 0.19}, "energy per atom over the bulk metal": {"PBEsol": 0.37, "r²SCAN+rVV10": 0.43, "RPBE": 0.22}, "binding per atom, against free atoms": {"PBEsol": 3.71, "r²SCAN+rVV10": 3.71, "RPBE": 2.82}}, "agreement_on_the_sign": {"heaped less flat, for the whole cluster (positive if flat is lower)": "all 3 methods agree", "binding per atom, against lone adatoms": "all 3 methods agree"}, "structures_in_PBEsol": {"surface_cell_ang": [[11.91, 0.0], [-5.95, 8.42]], "flat": {"shape": "planar", "raised_atoms": 0, "distances_between_neighbours_ang": [2.47, 2.47, 2.82], "each_atom's_nearest_in_the_slab_ang": ["Ru 2.39, Ru 2.54", "Ru 2.39, Ru 2.54", "Al 2.41, Al 2.41, Ru 2.66, Ru 2.68"], "heights_over_the_clean_slab's_highest_atom_but_H_ang": [1.92, 1.92, 1.74], "largest_move_of_a_slab_atom_but_H_ang": 0.15, "bader_charge_e": -0.51, "atoms'_Hirshfeld_moments_muB": [0.0, 0.0, 0.0], "moment_of_the_cell_muB": 0.0, "work_function_eV": 4.46, "binding_within_the_cluster_lifted_off_and_frozen_eV": 3.75, "binding_of_that_frozen_cluster_to_the_slab_eV": 7.36, "distance_to_its_periodic_image_ang": 7.9, "atoms_from_its_middle_ang": ["Cu 1.41 -0.67 0.06", "Cu -1.41 -0.67 0.06", "Cu 0.00 1.35 -0.12"], "nearest_slab_atoms_ang": ["Ru 0.00 -0.69 -1.87", "Al -1.64 1.37 -1.88", "Al 1.64 1.37 -1.88", "Ru 3.08 -0.77 -1.86", "Ru -3.07 -0.77 -1.86", "Ru 0.00 3.37 -1.84", "Al 1.48 -2.79 -1.82", "Al -1.48 -2.80 -1.82"]}, "heaped": {"shape": "planar", "raised_atoms": 1, "distances_between_neighbours_ang": [2.31, 2.31, 2.75], "each_atom's_nearest_in_the_slab_ang": ["Ru 2.41, Ru 2.50, Al 2.75", "Ru 2.41, Ru 2.50, Al 2.75", "Ru 3.83"], "heights_over_the_clean_slab's_highest_atom_but_H_ang": [1.89, 1.89, 3.74], "largest_move_of_a_slab_atom_but_H_ang": 0.06, "bader_charge_e": -0.16, "atoms'_Hirshfeld_moments_muB": [0.0, 0.0, 0.0], "moment_of_the_cell_muB": 0.0, "work_function_eV": 4.33, "binding_within_the_cluster_lifted_off_and_frozen_eV": 4.03, "binding_of_that_frozen_cluster_to_the_slab_eV": 5.73, "distance_to_its_periodic_image_ang": 9.0, "atoms_from_its_middle_ang": ["Cu -1.37 0.03 -0.62", "Cu 1.37 0.03 -0.62", "Cu 0.00 -0.05 1.24"], "nearest_slab_atoms_ang": ["Ru 0.00 0.11 -2.59", "Ru -3.02 0.10 -2.50", "Ru 3.02 0.10 -2.50", "Al -1.51 -2.00 -2.47", "Al 1.51 -2.00 -2.47", "Al 1.51 2.19 -2.47", "Al -1.51 2.19 -2.47"]}}, "lone_adatom": {"binding_against_the_free_atom_eV": {"PBEsol": 3.5, "r²SCAN+rVV10": 3.47, "RPBE": 2.68}, "in_PBEsol": {"each_atom's_nearest_in_the_slab_ang": ["Ru 2.43, Ru 2.43, Al 2.74, Al 2.75"], "heights_over_the_clean_slab's_highest_atom_but_H_ang": [1.84], "largest_move_of_a_slab_atom_but_H_ang": 0.08, "bader_charge_e": -0.11, "atoms'_Hirshfeld_moments_muB": [0.0], "moment_of_the_cell_muB": 0.0, "work_function_eV": 4.57}}, "free_atom's_unpaired_electrons": {"PBEsol": 1.0, "r²SCAN+rVV10": 1.0, "RPBE": 1.0}, "bulk_metal_cohesive_energy_eV": {"PBEsol": 4.08, "r²SCAN+rVV10": 4.14, "RPBE": 3.04}, "clean_slab_in_PBEsol": {"work_function_eV": 4.78}, "other_runs": "Those of the lone adatom, the clean slab and the other references are in this pair's record of two atoms, and each smaller cluster's in its own.", "notes_on_the_results": {"doubts": ["The program questioned the state or energy of the lone adatom in r²SCAN+rVV10 (lower_energy_magnetic_state), the flat cluster of 2 in r²SCAN+rVV10 (lower_energy_magnetic_state, unconfirmed_state), the heaped cluster of 2 in r²SCAN+rVV10 (lower_energy_magnetic_state, unconfirmed_state), the flat cluster in r²SCAN+rVV10 (lower_energy_magnetic_state), the heaped cluster in r²SCAN+rVV10 (unconfirmed_state) and the clean slab in r²SCAN+rVV10 (lower_energy_magnetic_state).", "The clean slab is magnetic in r²SCAN+rVV10, which may be an artefact, and the energies there include whatever of that magnetism the metal quenches."]}, "run_times": ["relaxations with a learned potential, and not DFT, 4 runs (67 atoms): 1 to 13 s each on one shared H100.", "search for a cluster's structures on the learned potential PET-MAD-S v1.6.0 (67 atoms): 188 s on 8 vCPUs (Intel Xeon).", "search for a cluster's structures on the learned potential PET-OMat-S v1.0.0 (67 atoms): 150 s on 8 vCPUs (Intel Xeon).", "PBEsol points of a first look at a cluster, in the DFT code, 3 runs (67 atoms): 36 to 67 s each on 8 vCPUs (AMD EPYC, Intel Xeon).", "PBEsol points of a first look at a cluster (first steps chosen on PET-OMat-S v1.0.0, corrected to them), in the DFT code, 5 runs (67 atoms): 38 to 80 s each on 8 vCPUs (AMD EPYC, Intel Xeon).", "PBEsol points of a first look at a cluster (first steps chosen on PET-MAD-S v1.6.0, corrected to them), in the DFT code, 4 runs (67 atoms): 36 to 66 s each on 8 vCPUs (AMD EPYC, Intel Xeon).", "PBEsol points that relax a cluster (first steps chosen on PET-OMat-S v1.0.0, corrected to them), in the DFT code (67 atoms): 179 s on 8 vCPUs (Intel Xeon).", "PBEsol points that relax a cluster, with the search for lower states (first steps chosen on PET-MAD-S v1.6.0, corrected to them), in the DFT code (67 atoms): 189 s on 16 vCPUs (AMD EPYC).", "PBEsol points that relax a cluster, with the search for lower states (first steps chosen on PET-OMat-S v1.0.0, corrected to them), in the DFT code, 2 runs (67 atoms): 150 to 151 s each on 16 vCPUs (AMD EPYC).", "r²SCAN+rVV10 points that relax a cluster, with the search for lower states (first steps chosen on PET-OMat-S v1.0.0, corrected to them), in the DFT code, 2 runs (67 atoms): 587 to 3,852 s each on 16 vCPUs (Intel Xeon).", "RPBE points that relax a cluster, with the search for lower states (first steps chosen on PET-OMat-S v1.0.0, corrected to them), in the DFT code, 2 runs (67 atoms): 194 to 260 s each on 16 vCPUs (AMD EPYC, Intel Xeon).", "PBEsol single points of a cluster lifted off its slab, with the search for lower states, in the DFT code, 2 runs (3 atoms): 11 to 15 s each on 8 vCPUs (AMD EPYC)."]}